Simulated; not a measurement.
{"formula": "La3PtN", "space_group": "Pnma", "property": "orbital make-up of the electronic states", "method": {"name": "r²SCAN, with Löwdin's projections of the states", "program": "our DFT code", "known_error": "In our tests on 61 crystals, our DFT code and VASP agreed within 0.05 eV on a centre and 1 point on a share nine times in ten, but another choice of orbitals often changes a share by 10 to 60% of itself, and typically moves a centre by 0.1 eV, or by 0.3 for an early metal's d and 0.7 for a metal's p."}, "notes": ["Our DFT code projects the states on free atoms' orbitals, made orthogonal by Löwdin's method, and our own script averages over energy, so counts and shares are approximate.", "A shell's centre is the mean energy of the middle 80% of its filled states, over all its element's atoms, and its marks are the means around their 10% and 90% points. Its count includes its share of the bonds, so a formally empty shell has one too.", "What a shell has below the lowest energy that is counted, as in the 2s bands of N, O and F, is left out, so its count can be short.", "Energies are from the Fermi level, and states are counted down to −12 eV. A shell may have gaps between its marks, so its centre is a mean and needn't be a level. Weight in a distant band can pull a mark far out, and the centre too.", "Densities of states are of both spins, and are converged to about 5%, except beside narrow peaks and in dips. Those at the Fermi level are averaged over about 0.1 eV, so beside a steep edge they take in its tail.", "The rest of the states lies in shells that aren't named, such as most elements' outer s, or in no orbital, as between the atoms. Most metals' empty p shells aren't projected on, so their neighbours' counts and shares take in part of that weight.", "The d shell of La is wide enough to take in part of the neighbours' states, so its weight in the filled states and at the Fermi level can be too high.", "The f shell of La is empty in the free atom, so its count is mixed in from other states, and its weight in the filled states and at the Fermi level depends much on the projection.", "These states are calculated without spin–orbit coupling, which would split Pt 5d."], "values": {"filled_shells": {"La 5d": {"electrons_per_atom": 1.9, "centre_eV": -2.1, "lower_mark_eV": -3.9, "upper_mark_eV": -0.2}, "La 4f": {"electrons_per_atom": 0.2, "centre_eV": -2.26, "lower_mark_eV": -3.7, "upper_mark_eV": -0.2}, "Pt 5d": {"electrons_per_atom": 8.8, "centre_eV": -3.44, "lower_mark_eV": -3.8, "upper_mark_eV": -3.0}, "N 2p": {"electrons_per_atom": 3.9, "centre_eV": -2.85, "lower_mark_eV": -3.8, "upper_mark_eV": -2.1}}, "states_at_the_fermi_level_per_eV_per_atom": 0.84, "mean_states_per_eV_per_atom_in_ranges_from_the_fermi_level": {"−1.5 to 0 eV": 0.53, "−0.3 to 0 eV": 0.82, "0 to 0.3 eV": 0.71, "0 to 1.5 eV": 0.86}, "shares_at_the_fermi_level_percent": {"La 5d": 71, "La 4f": 6, "Pt 5d": 5, "N 2p": 2, "the rest": 16}, "states_at_the_fermi_level_per_eV_per_atom_of_its_element": {"La 5d": 1.0, "La 4f": 0.081, "Pt 5d": 0.19, "N 2p": 0.069}}, "structure": {"cell": {"a": 7.208, "b": 9.974, "c": 6.887}, "sites": [["La", "4c", 0.0371, 0.25, 0.0991], ["La", "8d", 0.1929, 0.0521, 0.6931], ["Pt", "4c", 0.4272, 0.25, 0.9686], ["N", "4a", 0, 0, 0]], "relaxed_in": "r²SCAN", "starting_structure": "a guess, made by putting other elements into another crystal's structure, and relaxing or resizing it with learned potentials"}, "ground_state": {"method": "r²SCAN", "program": "our DFT code", "energy_above_hull_meV_per_atom": 0, "magnetic_order": "none"}, "notes_on_the_results": {"notes": ["Within 1.5 eV of the Fermi level the density of states, per eV and atom and averaged over about 0.1 eV, is highest (1.33) at +1.05 eV. Within 1.5 eV of the Fermi level it is lowest (0.017) at the lower end of that range."]}, "run_times": {"this_property": ["Our DFT code, r²SCAN single point with density of states (20 atoms, 100 k-points, 630-point k-mesh for the density of states): 89 s on 16 vCPUs (AMD EPYC)."]}}